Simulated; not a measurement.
{"formula": "La2Te5O13", "space_group": "P-1", "property": "Bader charges", "method": {"name": "r²SCAN+rVV10, with Bader's analysis of the density", "program": "our DFT code", "known_error": "In our tests on over 100 crystals, our DFT code's and VASP's mean charges of an element differed by 0.01 e in the median, and by about 0.3 e at most, in perchlorates, where our DFT code's match a calculation with all the electrons."}, "notes": ["Sites are numbered by element in the order of the structure's list, and are given only where an element's atoms differ by 0.05 e or more.", "A Bader charge is not an oxidation state: in a salt it's usually smaller, and in an alloy it also counts how the atoms share the space.", "Our own script averages the atoms' charges, and gives any maximum of the density on a bond between two like atoms of a non-metal or metalloid to those atoms.", "The values leave out spin–orbit coupling.", "The remaining notes are on the crystal's structure and ground state.", "The gap in r²SCAN+rVV10 is typically 20 to 30% too narrow, by our tests."], "values": {"mean_charges_e": {"La": 2.26, "Te": 2.39, "O": -1.26}, "charges_of_unlike_sites_e": {"Te1": 2.41, "Te2": 2.41, "Te3": 2.33, "Te4": 2.36, "Te5": 2.41}, "mean_basin_volumes_Å3": {"La": 18.0, "Te": 18.9, "O": 15.3}}, "structure": {"cell": {"a": 7.285, "b": 8.778, "c": 10.681, "alpha": 89.38, "beta": 86.69, "gamma": 74.93}, "sites": [["La", "2i", 0.0129, 0.2574, 0.2591], ["La", "2i", 0.4472, 0.4778, 0.3206], ["Te", "2i", 0.1127, 0.3489, 0.6091], ["Te", "2i", 0.1412, 0.7992, 0.1327], ["Te", "2i", 0.2959, 0.3789, 0.9798], ["Te", "2i", 0.2879, 0.8862, 0.474], ["Te", "2i", 0.4179, 0.9056, 0.8054], ["O", "2i", 0.0283, 0.0083, 0.1755], ["O", "2i", 0.0774, 0.3319, 0.0504], ["O", "2i", 0.0572, 0.2808, 0.7794], ["O", "2i", 0.0692, 0.823, 0.527], ["O", "2i", 0.1176, 0.4897, 0.394], ["O", "2i", 0.2316, 0.4895, 0.679], ["O", "2i", 0.3069, 0.7561, 0.264], ["O", "2i", 0.3096, 0.7353, 0.7941], ["O", "2i", 0.3347, 0.5072, 0.1093], ["O", "2i", 0.3305, 0.9814, 0.629], ["O", "2i", 0.35, 0.2072, 0.2719], ["O", "2i", 0.4592, 0.6861, 0.4927], ["O", "2i", 0.4799, 0.1886, 0.017]], "relaxed_in": "r²SCAN+rVV10", "starting_structure": "a guess, made by putting other elements into another crystal's structure, and relaxing or resizing it with learned potentials"}, "ground_state": {"method": "r²SCAN+rVV10", "program": "our DFT code", "energy_above_hull_meV_per_atom": 15, "magnetic_order": "none"}, "run_times": {"this_property": ["Our DFT code, r²SCAN+rVV10 single point with Bader charges (40 atoms, 60 k-points): 46 s on 16 vCPUs (AMD EPYC)."]}}